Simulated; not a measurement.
{"series": "Thermal ALD from Ni(CO)4 and Al(CH3)2Cl and then H2", "what_changes": "the film or its face", "about": "These values are gathered from the members' own records, and the series may have further members that aren't given here. A pair of members is compared in the methods that have both. The methods disagree on it if two put it in opposite orders, each by more than any stated margin, and it's otherwise too close to tell if one is within that margin. Signs are counted likewise. A percentage is null where the mean size is within the margin. Agreement between methods doesn't show that they're right.", "quantities": [{"quantity": "the lowest temperature at which the precursor by itself goes on depositing its metal, or a carbide, nitride, oxide or phosphide of it, in K", "methods_and_checks": ["Our own mean-field simulations of thermal ALD on one face of the film, every 25 °C from 50 to 650 °C, with rate constants from plane-wave DFT: rev-vdW-DF2's structures and vibrations, and each functional's single points. Doses are 10 Pa of the precursor for 2 s and 100 Pa of each co-reactant for 10 s. optB88-vdW is close kin to rev-vdW-DF2, and RPBE has no dispersion, which can give a molecule a false barrier to landing. The model has only the film's own surface and buries free carbon only where a quantity says so, so it can miss the decomposition that ends a real window. It assumes that by-products never return, so that an uphill cycle can run, that a dose of Si or B limits itself, and that just one layer of a compound film can react in a cycle, and mixes freely. It also assumes that H and a co-reactant's own species don't crowd the precursor's, though in DFT's layers they do. Many windows rest on that, so a note gives rev-vdW-DF2's value with shared crowding where it differs. Each cycle has its own list of steps, whose choice can change a carbon-bearing precursor's growth hundreds of times, and decide whether there is any. A full layer can jam, since a step's products need their whole size in it, which can give a false lack of growth. Growth can be very sensitive to those sizes: making one residue 7% smaller cut one cycle's a hundredfold, and giving fragments that differ only in H their own sizes, in place of one, moved some onsets by over 200 K, in several functionals alike. Growth counts as the film's where it's near its composition, the precursor doesn't go on depositing with its residues, and no one foreign solid stays favoured, with over one atom a nm² of its foreign elements on the face, through all the doses (in unlimited growth, the precursor's) of the last cycle, or of most of the last ones where they swing. One usually is after some dose, so a real film may be impure. Growth doesn't count as self-limited where a longer dose of the precursor, or of a co-reactant with Al or Zn, was found to raise the deposit steeply, to several layers. All four functionals put every checked deposition from a halide, a carbonyl or RuO4 too far uphill, by about half of its enthalpy's mean size, so a lack of growth, or etching, may be false even where they agree. This model missed our pass mark against published processes (70% of each outcome right, and temperatures within 50 K, better than guessing their median and 75% in order). So did an earlier version, whose cases guided its changes. It ran at its own doses, on flat faces, and is fitted to no case, but wasn't built blind to any. Growth counted, self-limited or not, at any temperature that the paper tried, unless one foreign solid stayed favoured. The figures are rev-vdW-DF2's. Its new cases are too few for a pass. Of 6 processes that grew the metal, it grew it in 3, but all of those are just old cases with one more dose. In 6 that grew an oxide or a nitride, it grew no metal, but nothing else either. For 7 precursors, its temperatures of decomposition were a mean 219 K from the published ones (42% of the absolute temperature; +162 K with its sign), or 120 K (23%; +40 K) if their carbon can become graphite, against 85 K for guessing their median. Many of the published ones are only upper bounds, and one is disputed. On the old cases, which are no test of the changes, it grew the metal in 19 of the 24 that did (RPBE in 4, and rev-vdW-DF2 in 2 if every adsorbate crowds every other), and wrongly in 3 of the 11 that didn't. It was off by 78 K (16%; +58 K) in 18 lowest reported temperatures of growth, against 47 K for guessing, and by 267 K (50%; +255 K) in 8 of decomposition, or 126 K (24%; +37 K) with graphite, against 86 K. Temperatures outside 50 to 650 °C count as those ends, and without graphite 9 of the 15 precursors didn't decompose below 650 °C. Most of the processes that grew the metal burn the ligands of Ru, Rh or Ir, and none confirms the model's growth from a chloride, or of a silicide or an aluminide. The model also missed our pass mark on published processes for Co, Cu, Ni, Pt, W and four nitrides, with no silicide or aluminide among them. They were listed beforehand, but the model was then changed after runs on closely related cycles, and a few weren't calculated. In rev-vdW-DF2 it grew the metal in 13 of 15 that did (7 if every adsorbate crowds every other, and 4 in RPBE), though two of those were only a Cu precursor's own decomposition. The count stayed at 13 until more of nitrogen's steps were added, which made it 14, but that came after these results had been seen, so the gain is no test. It grew the metal in just 2 of 12 more that had been set aside as poorer tests. It grew a conducting nitride in 2 of 10 that did, and only from 450 °C. Of 28 that gave an oxide, another nitride or nothing, it wrongly grew the conductor in 11 (4 with that crowding), and nothing in 14. With O₂ or O₃ as the only co-reactant, all 12 processes of Co, Cu, Ni and W really gave oxides, but it gave the metal in 7. It was off by a mean 122 K (23% of the absolute temperature; +89 K with its sign) in 11 lowest reported temperatures of growth, most of all on the nitrides, against 79 K for guessing their median. In 11 temperatures of decomposition, many only bounds and none on Cu or Ni, it was off by 264 K (51%; +264 K), or 135 K (26%; +84 K) with graphite, against 66 K. Those figures count as 650 °C the 2 that didn't grow below that, and the 7 that didn't decompose (1 with graphite)."], "members": [{"member": "NiAl(100)", "note": "With shared crowding, 398 K. Any metal from the precursor by itself grows at this compound face's rates, though it would soon cover the face, so such growth may be false. The precursor's carbon has no sink in the model's main runs, so any that stays shuts the face, and limits the growth by assumption. A lack of deposition by the precursor alone, or a window's upper end, is therefore no sign that it's stable. In the other limit, if its carbon can also become graphite with no barrier, which may be too easy, the precursor alone first goes on depositing at 125 °C in rev-vdW-DF2. Only bare C atoms and chains become graphite, so any other fragments can jam the face, and delay that by over 100 K. Near or below the simulated amounts of O*, DFT's layers rebuild the face or react, so their saturation is unsure, and a real face may go on reacting.", "rev-vdW-DF2": 373.0, "r²SCAN+rVV10": 423.0, "optB88-vdW": 373.0, "RPBE": 523.0}, {"member": "NiAl(110)", "note": "Perhaps lower in rev-vdW-DF2, optB88-vdW and RPBE. With shared crowding, 348 K. Any metal from the precursor by itself grows at this compound face's rates, though it would soon cover the face, so such growth may be false. The precursor's carbon has no sink in the model's main runs, so any that stays shuts the face, and limits the growth by assumption. A lack of deposition by the precursor alone, or a window's upper end, is therefore no sign that it's stable. In the other limit, if its carbon can also become graphite with no barrier, which may be too easy, the precursor alone first goes on depositing at 50 °C in rev-vdW-DF2. Only bare C atoms and chains become graphite, so any other fragments can jam the face, and delay that by over 100 K.", "rev-vdW-DF2": 323.0, "r²SCAN+rVV10": 348.0, "optB88-vdW": 323.0, "RPBE": 323.0}, {"member": "Ni₂Al₃(10-11)", "note": "No temperature can be given in RPBE. Perhaps lower in optB88-vdW. With shared crowding, 373 K. Any metal from the precursor by itself grows at this compound face's rates, though it would soon cover the face, so such growth may be false. The precursor's carbon has no sink in the model's main runs, so any that stays shuts the face, and limits the growth by assumption. A lack of deposition by the precursor alone, or a window's upper end, is therefore no sign that it's stable. In the other limit, if its carbon can also become graphite with no barrier, which may be too easy, the precursor alone first goes on depositing at 75 °C in rev-vdW-DF2. Only bare C atoms and chains become graphite, so any other fragments can jam the face, and delay that by over 100 K.", "rev-vdW-DF2": 348.0, "r²SCAN+rVV10": 398.0, "optB88-vdW": 323.0}], "agreement": {"margin": 25.0, "all methods but RPBE": {"on_each_member's_sign": {"agree": 3, "disagree": 0}, "on_each_pair's_order": {"agree": 1, "disagree": 0, "too_close_to_tell": 2}}, "all methods": {"on_each_member's_sign": {"agree": 3, "disagree": 0}, "on_each_pair's_order": {"agree": 1, "disagree": 0, "too_close_to_tell": 2}}, "r²SCAN+rVV10 against rev-vdW-DF2": {"on_each_member's_sign": {"agree": 3, "disagree": 0}, "on_each_pair's_order": {"agree": 1, "disagree": 0, "too_close_to_tell": 2}, "mean_difference": 41.7, "mean_absolute_difference_as_percent_of_the_mean_size": 12.0, "mean_absolute_difference_in_changes_between_members_as_percent_of_their_mean_size": 50.0}, "optB88-vdW against rev-vdW-DF2": {"on_each_member's_sign": {"agree": 3, "disagree": 0}, "on_each_pair's_order": {"agree": 1, "disagree": 0, "too_close_to_tell": 2}, "mean_difference": -8.33, "mean_absolute_difference_as_percent_of_the_mean_size": 2.4, "mean_absolute_difference_in_changes_between_members_as_percent_of_their_mean_size": 50.0}, "RPBE against rev-vdW-DF2": {"on_each_member's_sign": {"agree": 2, "disagree": 0}, "on_each_pair's_order": {"agree": 1, "disagree": 0}, "mean_difference": 75.0, "mean_absolute_difference_as_percent_of_the_mean_size": 21.6, "mean_absolute_difference_in_changes_between_members_as_percent_of_their_mean_size": 300.0}}}, {"quantity": "the lowest temperature at which one dose of the precursor by itself leaves a C atom a nm² in broken ligands, in K", "methods_and_checks": ["Our own mean-field simulations of thermal ALD on one face of the film, every 25 °C from 50 to 650 °C, with rate constants from plane-wave DFT: rev-vdW-DF2's structures and vibrations, and each functional's single points. Doses are 10 Pa of the precursor for 2 s and 100 Pa of each co-reactant for 10 s. optB88-vdW is close kin to rev-vdW-DF2, and RPBE has no dispersion, which can give a molecule a false barrier to landing. The model has only the film's own surface and buries free carbon only where a quantity says so, so it can miss the decomposition that ends a real window. It assumes that by-products never return, so that an uphill cycle can run, that a dose of Si or B limits itself, and that just one layer of a compound film can react in a cycle, and mixes freely. It also assumes that H and a co-reactant's own species don't crowd the precursor's, though in DFT's layers they do. Many windows rest on that, so a note gives rev-vdW-DF2's value with shared crowding where it differs. Each cycle has its own list of steps, whose choice can change a carbon-bearing precursor's growth hundreds of times, and decide whether there is any. A full layer can jam, since a step's products need their whole size in it, which can give a false lack of growth. Growth can be very sensitive to those sizes: making one residue 7% smaller cut one cycle's a hundredfold, and giving fragments that differ only in H their own sizes, in place of one, moved some onsets by over 200 K, in several functionals alike. Growth counts as the film's where it's near its composition, the precursor doesn't go on depositing with its residues, and no one foreign solid stays favoured, with over one atom a nm² of its foreign elements on the face, through all the doses (in unlimited growth, the precursor's) of the last cycle, or of most of the last ones where they swing. One usually is after some dose, so a real film may be impure. Growth doesn't count as self-limited where a longer dose of the precursor, or of a co-reactant with Al or Zn, was found to raise the deposit steeply, to several layers. All four functionals put every checked deposition from a halide, a carbonyl or RuO4 too far uphill, by about half of its enthalpy's mean size, so a lack of growth, or etching, may be false even where they agree. This model missed our pass mark against published processes (70% of each outcome right, and temperatures within 50 K, better than guessing their median and 75% in order). So did an earlier version, whose cases guided its changes. It ran at its own doses, on flat faces, and is fitted to no case, but wasn't built blind to any. Growth counted, self-limited or not, at any temperature that the paper tried, unless one foreign solid stayed favoured. The figures are rev-vdW-DF2's. Its new cases are too few for a pass. Of 6 processes that grew the metal, it grew it in 3, but all of those are just old cases with one more dose. In 6 that grew an oxide or a nitride, it grew no metal, but nothing else either. For 7 precursors, its temperatures of decomposition were a mean 219 K from the published ones (42% of the absolute temperature; +162 K with its sign), or 120 K (23%; +40 K) if their carbon can become graphite, against 85 K for guessing their median. Many of the published ones are only upper bounds, and one is disputed. On the old cases, which are no test of the changes, it grew the metal in 19 of the 24 that did (RPBE in 4, and rev-vdW-DF2 in 2 if every adsorbate crowds every other), and wrongly in 3 of the 11 that didn't. It was off by 78 K (16%; +58 K) in 18 lowest reported temperatures of growth, against 47 K for guessing, and by 267 K (50%; +255 K) in 8 of decomposition, or 126 K (24%; +37 K) with graphite, against 86 K. Temperatures outside 50 to 650 °C count as those ends, and without graphite 9 of the 15 precursors didn't decompose below 650 °C. Most of the processes that grew the metal burn the ligands of Ru, Rh or Ir, and none confirms the model's growth from a chloride, or of a silicide or an aluminide. The model also missed our pass mark on published processes for Co, Cu, Ni, Pt, W and four nitrides, with no silicide or aluminide among them. They were listed beforehand, but the model was then changed after runs on closely related cycles, and a few weren't calculated. In rev-vdW-DF2 it grew the metal in 13 of 15 that did (7 if every adsorbate crowds every other, and 4 in RPBE), though two of those were only a Cu precursor's own decomposition. The count stayed at 13 until more of nitrogen's steps were added, which made it 14, but that came after these results had been seen, so the gain is no test. It grew the metal in just 2 of 12 more that had been set aside as poorer tests. It grew a conducting nitride in 2 of 10 that did, and only from 450 °C. Of 28 that gave an oxide, another nitride or nothing, it wrongly grew the conductor in 11 (4 with that crowding), and nothing in 14. With O₂ or O₃ as the only co-reactant, all 12 processes of Co, Cu, Ni and W really gave oxides, but it gave the metal in 7. It was off by a mean 122 K (23% of the absolute temperature; +89 K with its sign) in 11 lowest reported temperatures of growth, most of all on the nitrides, against 79 K for guessing their median. In 11 temperatures of decomposition, many only bounds and none on Cu or Ni, it was off by 264 K (51%; +264 K), or 135 K (26%; +84 K) with graphite, against 66 K. Those figures count as 650 °C the 2 that didn't grow below that, and the 7 that didn't decompose (1 with graphite)."], "members": [{"member": "NiAl(100)", "note": "Perhaps lower in rev-vdW-DF2, optB88-vdW and RPBE. Any metal from the precursor by itself grows at this compound face's rates, though it would soon cover the face, so such growth may be false. The precursor's carbon has no sink in the model's main runs, so any that stays shuts the face, and limits the growth by assumption. A lack of deposition by the precursor alone, or a window's upper end, is therefore no sign that it's stable. In the other limit, if its carbon can also become graphite with no barrier, which may be too easy, the precursor alone first goes on depositing at 125 °C in rev-vdW-DF2. Only bare C atoms and chains become graphite, so any other fragments can jam the face, and delay that by over 100 K. Near or below the simulated amounts of O*, DFT's layers rebuild the face or react, so their saturation is unsure, and a real face may go on reacting.", "rev-vdW-DF2": 323.0, "r²SCAN+rVV10": 373.0, "optB88-vdW": 323.0, "RPBE": 323.0}, {"member": "NiAl(110)", "note": "None up to 923 K in RPBE. With shared crowding, none. Any metal from the precursor by itself grows at this compound face's rates, though it would soon cover the face, so such growth may be false. The precursor's carbon has no sink in the model's main runs, so any that stays shuts the face, and limits the growth by assumption. A lack of deposition by the precursor alone, or a window's upper end, is therefore no sign that it's stable. In the other limit, if its carbon can also become graphite with no barrier, which may be too easy, the precursor alone first goes on depositing at 50 °C in rev-vdW-DF2. Only bare C atoms and chains become graphite, so any other fragments can jam the face, and delay that by over 100 K.", "rev-vdW-DF2": 748.0, "r²SCAN+rVV10": 673.0, "optB88-vdW": 823.0}, {"member": "Ni₂Al₃(10-11)", "note": "None up to 923 K in RPBE. Any metal from the precursor by itself grows at this compound face's rates, though it would soon cover the face, so such growth may be false. The precursor's carbon has no sink in the model's main runs, so any that stays shuts the face, and limits the growth by assumption. A lack of deposition by the precursor alone, or a window's upper end, is therefore no sign that it's stable. In the other limit, if its carbon can also become graphite with no barrier, which may be too easy, the precursor alone first goes on depositing at 75 °C in rev-vdW-DF2. Only bare C atoms and chains become graphite, so any other fragments can jam the face, and delay that by over 100 K.", "rev-vdW-DF2": 398.0, "r²SCAN+rVV10": 473.0, "optB88-vdW": 348.0}], "agreement": {"margin": 25.0, "all methods but RPBE": {"on_each_member's_sign": {"agree": 3, "disagree": 0}, "on_each_pair's_order": {"agree": 2, "disagree": 0, "too_close_to_tell": 1}}, "all methods": {"on_each_member's_sign": {"agree": 3, "disagree": 0}, "on_each_pair's_order": {"agree": 2, "disagree": 0, "too_close_to_tell": 1}}, "r²SCAN+rVV10 against rev-vdW-DF2": {"on_each_member's_sign": {"agree": 3, "disagree": 0}, "on_each_pair's_order": {"agree": 3, "disagree": 0}, "mean_difference": 16.7, "mean_absolute_difference_as_percent_of_the_mean_size": 13.6, "mean_absolute_difference_in_changes_between_members_as_percent_of_their_mean_size": 35.3}, "optB88-vdW against rev-vdW-DF2": {"on_each_member's_sign": {"agree": 3, "disagree": 0}, "on_each_pair's_order": {"agree": 2, "disagree": 0, "too_close_to_tell": 1}, "mean_difference": 8.33, "mean_absolute_difference_as_percent_of_the_mean_size": 8.5, "mean_absolute_difference_in_changes_between_members_as_percent_of_their_mean_size": 29.4}}}, {"quantity": "the lowest temperature at which the precursor by itself goes on depositing if its carbon can also become graphite with no barrier, in K", "methods_and_checks": ["Our own mean-field simulations of thermal ALD on one face of the film, every 25 °C from 50 to 650 °C, with rate constants from plane-wave DFT: rev-vdW-DF2's structures and vibrations, and each functional's single points. Doses are 10 Pa of the precursor for 2 s and 100 Pa of each co-reactant for 10 s. optB88-vdW is close kin to rev-vdW-DF2, and RPBE has no dispersion, which can give a molecule a false barrier to landing. The model has only the film's own surface and buries free carbon only where a quantity says so, so it can miss the decomposition that ends a real window. It assumes that by-products never return, so that an uphill cycle can run, that a dose of Si or B limits itself, and that just one layer of a compound film can react in a cycle, and mixes freely. It also assumes that H and a co-reactant's own species don't crowd the precursor's, though in DFT's layers they do. Many windows rest on that, so a note gives rev-vdW-DF2's value with shared crowding where it differs. Each cycle has its own list of steps, whose choice can change a carbon-bearing precursor's growth hundreds of times, and decide whether there is any. A full layer can jam, since a step's products need their whole size in it, which can give a false lack of growth. Growth can be very sensitive to those sizes: making one residue 7% smaller cut one cycle's a hundredfold, and giving fragments that differ only in H their own sizes, in place of one, moved some onsets by over 200 K, in several functionals alike. Growth counts as the film's where it's near its composition, the precursor doesn't go on depositing with its residues, and no one foreign solid stays favoured, with over one atom a nm² of its foreign elements on the face, through all the doses (in unlimited growth, the precursor's) of the last cycle, or of most of the last ones where they swing. One usually is after some dose, so a real film may be impure. Growth doesn't count as self-limited where a longer dose of the precursor, or of a co-reactant with Al or Zn, was found to raise the deposit steeply, to several layers. All four functionals put every checked deposition from a halide, a carbonyl or RuO4 too far uphill, by about half of its enthalpy's mean size, so a lack of growth, or etching, may be false even where they agree. This model missed our pass mark against published processes (70% of each outcome right, and temperatures within 50 K, better than guessing their median and 75% in order). So did an earlier version, whose cases guided its changes. It ran at its own doses, on flat faces, and is fitted to no case, but wasn't built blind to any. Growth counted, self-limited or not, at any temperature that the paper tried, unless one foreign solid stayed favoured. The figures are rev-vdW-DF2's. Its new cases are too few for a pass. Of 6 processes that grew the metal, it grew it in 3, but all of those are just old cases with one more dose. In 6 that grew an oxide or a nitride, it grew no metal, but nothing else either. For 7 precursors, its temperatures of decomposition were a mean 219 K from the published ones (42% of the absolute temperature; +162 K with its sign), or 120 K (23%; +40 K) if their carbon can become graphite, against 85 K for guessing their median. Many of the published ones are only upper bounds, and one is disputed. On the old cases, which are no test of the changes, it grew the metal in 19 of the 24 that did (RPBE in 4, and rev-vdW-DF2 in 2 if every adsorbate crowds every other), and wrongly in 3 of the 11 that didn't. It was off by 78 K (16%; +58 K) in 18 lowest reported temperatures of growth, against 47 K for guessing, and by 267 K (50%; +255 K) in 8 of decomposition, or 126 K (24%; +37 K) with graphite, against 86 K. Temperatures outside 50 to 650 °C count as those ends, and without graphite 9 of the 15 precursors didn't decompose below 650 °C. Most of the processes that grew the metal burn the ligands of Ru, Rh or Ir, and none confirms the model's growth from a chloride, or of a silicide or an aluminide. The model also missed our pass mark on published processes for Co, Cu, Ni, Pt, W and four nitrides, with no silicide or aluminide among them. They were listed beforehand, but the model was then changed after runs on closely related cycles, and a few weren't calculated. In rev-vdW-DF2 it grew the metal in 13 of 15 that did (7 if every adsorbate crowds every other, and 4 in RPBE), though two of those were only a Cu precursor's own decomposition. The count stayed at 13 until more of nitrogen's steps were added, which made it 14, but that came after these results had been seen, so the gain is no test. It grew the metal in just 2 of 12 more that had been set aside as poorer tests. It grew a conducting nitride in 2 of 10 that did, and only from 450 °C. Of 28 that gave an oxide, another nitride or nothing, it wrongly grew the conductor in 11 (4 with that crowding), and nothing in 14. With O₂ or O₃ as the only co-reactant, all 12 processes of Co, Cu, Ni and W really gave oxides, but it gave the metal in 7. It was off by a mean 122 K (23% of the absolute temperature; +89 K with its sign) in 11 lowest reported temperatures of growth, most of all on the nitrides, against 79 K for guessing their median. In 11 temperatures of decomposition, many only bounds and none on Cu or Ni, it was off by 264 K (51%; +264 K), or 135 K (26%; +84 K) with graphite, against 66 K. Those figures count as 650 °C the 2 that didn't grow below that, and the 7 that didn't decompose (1 with graphite)."], "members": [{"member": "NiAl(100)", "note": "Any metal from the precursor by itself grows at this compound face's rates, though it would soon cover the face, so such growth may be false. The precursor's carbon has no sink in the model's main runs, so any that stays shuts the face, and limits the growth by assumption. A lack of deposition by the precursor alone, or a window's upper end, is therefore no sign that it's stable. In the other limit, if its carbon can also become graphite with no barrier, which may be too easy, the precursor alone first goes on depositing at 125 °C in rev-vdW-DF2. Only bare C atoms and chains become graphite, so any other fragments can jam the face, and delay that by over 100 K. Near or below the simulated amounts of O*, DFT's layers rebuild the face or react, so their saturation is unsure, and a real face may go on reacting.", "rev-vdW-DF2": 398.0, "r²SCAN+rVV10": 448.0, "optB88-vdW": 373.0, "RPBE": 598.0}, {"member": "NiAl(110)", "note": "Perhaps lower in rev-vdW-DF2, optB88-vdW and RPBE. With shared crowding, 348 K. Any metal from the precursor by itself grows at this compound face's rates, though it would soon cover the face, so such growth may be false. The precursor's carbon has no sink in the model's main runs, so any that stays shuts the face, and limits the growth by assumption. A lack of deposition by the precursor alone, or a window's upper end, is therefore no sign that it's stable. In the other limit, if its carbon can also become graphite with no barrier, which may be too easy, the precursor alone first goes on depositing at 50 °C in rev-vdW-DF2. Only bare C atoms and chains become graphite, so any other fragments can jam the face, and delay that by over 100 K.", "rev-vdW-DF2": 323.0, "r²SCAN+rVV10": 348.0, "optB88-vdW": 323.0, "RPBE": 323.0}, {"member": "Ni₂Al₃(10-11)", "note": "No temperature can be given in RPBE. Perhaps lower in optB88-vdW. With shared crowding, 373 K. Any metal from the precursor by itself grows at this compound face's rates, though it would soon cover the face, so such growth may be false. The precursor's carbon has no sink in the model's main runs, so any that stays shuts the face, and limits the growth by assumption. A lack of deposition by the precursor alone, or a window's upper end, is therefore no sign that it's stable. In the other limit, if its carbon can also become graphite with no barrier, which may be too easy, the precursor alone first goes on depositing at 75 °C in rev-vdW-DF2. Only bare C atoms and chains become graphite, so any other fragments can jam the face, and delay that by over 100 K.", "rev-vdW-DF2": 348.0, "r²SCAN+rVV10": 423.0, "optB88-vdW": 323.0}], "agreement": {"margin": 25.0, "all methods but RPBE": {"on_each_member's_sign": {"agree": 3, "disagree": 0}, "on_each_pair's_order": {"agree": 1, "disagree": 0, "too_close_to_tell": 2}}, "all methods": {"on_each_member's_sign": {"agree": 3, "disagree": 0}, "on_each_pair's_order": {"agree": 1, "disagree": 0, "too_close_to_tell": 2}}, "r²SCAN+rVV10 against rev-vdW-DF2": {"on_each_member's_sign": {"agree": 3, "disagree": 0}, "on_each_pair's_order": {"agree": 1, "disagree": 0, "too_close_to_tell": 2}, "mean_difference": 50.0, "mean_absolute_difference_as_percent_of_the_mean_size": 14.0, "mean_absolute_difference_in_changes_between_members_as_percent_of_their_mean_size": 66.7}, "optB88-vdW against rev-vdW-DF2": {"on_each_member's_sign": {"agree": 3, "disagree": 0}, "on_each_pair's_order": {"agree": 2, "disagree": 0, "too_close_to_tell": 1}, "mean_difference": -16.7, "mean_absolute_difference_as_percent_of_the_mean_size": 4.7, "mean_absolute_difference_in_changes_between_members_as_percent_of_their_mean_size": 33.3}, "RPBE against rev-vdW-DF2": {"on_each_member's_sign": {"agree": 2, "disagree": 0}, "on_each_pair's_order": {"agree": 1, "disagree": 0}, "mean_difference": 100.0, "mean_absolute_difference_as_percent_of_the_mean_size": 27.7, "mean_absolute_difference_in_changes_between_members_as_percent_of_their_mean_size": 266.7}}}, {"quantity": "the width of the film's window of self-limited growth up to 400 °C, in K (25 for each temperature in it)", "methods_and_checks": ["Our own mean-field simulations of thermal ALD on one face of the film, every 25 °C from 50 to 650 °C, with rate constants from plane-wave DFT: rev-vdW-DF2's structures and vibrations, and each functional's single points. Doses are 10 Pa of the precursor for 2 s and 100 Pa of each co-reactant for 10 s. optB88-vdW is close kin to rev-vdW-DF2, and RPBE has no dispersion, which can give a molecule a false barrier to landing. The model has only the film's own surface and buries free carbon only where a quantity says so, so it can miss the decomposition that ends a real window. It assumes that by-products never return, so that an uphill cycle can run, that a dose of Si or B limits itself, and that just one layer of a compound film can react in a cycle, and mixes freely. It also assumes that H and a co-reactant's own species don't crowd the precursor's, though in DFT's layers they do. Many windows rest on that, so a note gives rev-vdW-DF2's value with shared crowding where it differs. Each cycle has its own list of steps, whose choice can change a carbon-bearing precursor's growth hundreds of times, and decide whether there is any. A full layer can jam, since a step's products need their whole size in it, which can give a false lack of growth. Growth can be very sensitive to those sizes: making one residue 7% smaller cut one cycle's a hundredfold, and giving fragments that differ only in H their own sizes, in place of one, moved some onsets by over 200 K, in several functionals alike. Growth counts as the film's where it's near its composition, the precursor doesn't go on depositing with its residues, and no one foreign solid stays favoured, with over one atom a nm² of its foreign elements on the face, through all the doses (in unlimited growth, the precursor's) of the last cycle, or of most of the last ones where they swing. One usually is after some dose, so a real film may be impure. Growth doesn't count as self-limited where a longer dose of the precursor, or of a co-reactant with Al or Zn, was found to raise the deposit steeply, to several layers. All four functionals put every checked deposition from a halide, a carbonyl or RuO4 too far uphill, by about half of its enthalpy's mean size, so a lack of growth, or etching, may be false even where they agree. This model missed our pass mark against published processes (70% of each outcome right, and temperatures within 50 K, better than guessing their median and 75% in order). So did an earlier version, whose cases guided its changes. It ran at its own doses, on flat faces, and is fitted to no case, but wasn't built blind to any. Growth counted, self-limited or not, at any temperature that the paper tried, unless one foreign solid stayed favoured. The figures are rev-vdW-DF2's. Its new cases are too few for a pass. Of 6 processes that grew the metal, it grew it in 3, but all of those are just old cases with one more dose. In 6 that grew an oxide or a nitride, it grew no metal, but nothing else either. For 7 precursors, its temperatures of decomposition were a mean 219 K from the published ones (42% of the absolute temperature; +162 K with its sign), or 120 K (23%; +40 K) if their carbon can become graphite, against 85 K for guessing their median. Many of the published ones are only upper bounds, and one is disputed. On the old cases, which are no test of the changes, it grew the metal in 19 of the 24 that did (RPBE in 4, and rev-vdW-DF2 in 2 if every adsorbate crowds every other), and wrongly in 3 of the 11 that didn't. It was off by 78 K (16%; +58 K) in 18 lowest reported temperatures of growth, against 47 K for guessing, and by 267 K (50%; +255 K) in 8 of decomposition, or 126 K (24%; +37 K) with graphite, against 86 K. Temperatures outside 50 to 650 °C count as those ends, and without graphite 9 of the 15 precursors didn't decompose below 650 °C. Most of the processes that grew the metal burn the ligands of Ru, Rh or Ir, and none confirms the model's growth from a chloride, or of a silicide or an aluminide. The model also missed our pass mark on published processes for Co, Cu, Ni, Pt, W and four nitrides, with no silicide or aluminide among them. They were listed beforehand, but the model was then changed after runs on closely related cycles, and a few weren't calculated. In rev-vdW-DF2 it grew the metal in 13 of 15 that did (7 if every adsorbate crowds every other, and 4 in RPBE), though two of those were only a Cu precursor's own decomposition. The count stayed at 13 until more of nitrogen's steps were added, which made it 14, but that came after these results had been seen, so the gain is no test. It grew the metal in just 2 of 12 more that had been set aside as poorer tests. It grew a conducting nitride in 2 of 10 that did, and only from 450 °C. Of 28 that gave an oxide, another nitride or nothing, it wrongly grew the conductor in 11 (4 with that crowding), and nothing in 14. With O₂ or O₃ as the only co-reactant, all 12 processes of Co, Cu, Ni and W really gave oxides, but it gave the metal in 7. It was off by a mean 122 K (23% of the absolute temperature; +89 K with its sign) in 11 lowest reported temperatures of growth, most of all on the nitrides, against 79 K for guessing their median. In 11 temperatures of decomposition, many only bounds and none on Cu or Ni, it was off by 264 K (51%; +264 K), or 135 K (26%; +84 K) with graphite, against 66 K. Those figures count as 650 °C the 2 that didn't grow below that, and the 7 that didn't decompose (1 with graphite)."], "members": [{"member": "NiAl(100)", "note": "Any metal from the precursor by itself grows at this compound face's rates, though it would soon cover the face, so such growth may be false. The precursor's carbon has no sink in the model's main runs, so any that stays shuts the face, and limits the growth by assumption. A lack of deposition by the precursor alone, or a window's upper end, is therefore no sign that it's stable. In the other limit, if its carbon can also become graphite with no barrier, which may be too easy, the precursor alone first goes on depositing at 125 °C in rev-vdW-DF2. Only bare C atoms and chains become graphite, so any other fragments can jam the face, and delay that by over 100 K. In rev-vdW-DF2 at 375 to 400 °C a dose converts or removes nearly all of the main solid in the one layer within reach, so with a deeper reach it might go on. Near or below the simulated amounts of O*, DFT's layers rebuild the face or react, so their saturation is unsure, and a real face may go on reacting.", "rev-vdW-DF2": 0.0, "r²SCAN+rVV10": 0.0, "optB88-vdW": 0.0, "RPBE": 0.0}, {"member": "NiAl(110)", "note": "Any metal from the precursor by itself grows at this compound face's rates, though it would soon cover the face, so such growth may be false. The precursor's carbon has no sink in the model's main runs, so any that stays shuts the face, and limits the growth by assumption. A lack of deposition by the precursor alone, or a window's upper end, is therefore no sign that it's stable. In the other limit, if its carbon can also become graphite with no barrier, which may be too easy, the precursor alone first goes on depositing at 50 °C in rev-vdW-DF2. Only bare C atoms and chains become graphite, so any other fragments can jam the face, and delay that by over 100 K.", "rev-vdW-DF2": 0.0, "r²SCAN+rVV10": 0.0, "optB88-vdW": 0.0, "RPBE": 0.0}, {"member": "Ni₂Al₃(10-11)", "note": "Any metal from the precursor by itself grows at this compound face's rates, though it would soon cover the face, so such growth may be false. The precursor's carbon has no sink in the model's main runs, so any that stays shuts the face, and limits the growth by assumption. A lack of deposition by the precursor alone, or a window's upper end, is therefore no sign that it's stable. In the other limit, if its carbon can also become graphite with no barrier, which may be too easy, the precursor alone first goes on depositing at 75 °C in rev-vdW-DF2. Only bare C atoms and chains become graphite, so any other fragments can jam the face, and delay that by over 100 K. ", "rev-vdW-DF2": 0.0, "r²SCAN+rVV10": 0.0, "optB88-vdW": 0.0, "RPBE": 0.0}], "agreement": {"margin": 25.0, "all methods but RPBE": {"on_each_member's_sign": {"agree": 0, "disagree": 0, "too_close_to_tell": 3}, "on_each_pair's_order": {"agree": 0, "disagree": 0, "too_close_to_tell": 3}}, "all methods": {"on_each_member's_sign": {"agree": 0, "disagree": 0, "too_close_to_tell": 3}, "on_each_pair's_order": {"agree": 0, "disagree": 0, "too_close_to_tell": 3}}, "r²SCAN+rVV10 against rev-vdW-DF2": {"on_each_member's_sign": {"agree": 0, "disagree": 0, "too_close_to_tell": 3}, "on_each_pair's_order": {"agree": 0, "disagree": 0, "too_close_to_tell": 3}, "mean_difference": 0.0, "mean_absolute_difference_as_percent_of_the_mean_size": null, "mean_absolute_difference_in_changes_between_members_as_percent_of_their_mean_size": null}, "optB88-vdW against rev-vdW-DF2": {"on_each_member's_sign": {"agree": 0, "disagree": 0, "too_close_to_tell": 3}, "on_each_pair's_order": {"agree": 0, "disagree": 0, "too_close_to_tell": 3}, "mean_difference": 0.0, "mean_absolute_difference_as_percent_of_the_mean_size": null, "mean_absolute_difference_in_changes_between_members_as_percent_of_their_mean_size": null}, "RPBE against rev-vdW-DF2": {"on_each_member's_sign": {"agree": 0, "disagree": 0, "too_close_to_tell": 3}, "on_each_pair's_order": {"agree": 0, "disagree": 0, "too_close_to_tell": 3}, "mean_difference": 0.0, "mean_absolute_difference_as_percent_of_the_mean_size": null, "mean_absolute_difference_in_changes_between_members_as_percent_of_their_mean_size": null}}}]}